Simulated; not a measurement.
{"material": "amorphous Si₈₀Sc₂₀ oxynitride with 30% N", "family": "silicate, aluminate and oxynitride glasses", "design": {"Al": 0, "Mg": 0, "Sr": 0, "La": 0, "Y": 0, "Sc": 20, "Ta": 0, "Ti": 0, "nitrogen": 30}, "nominal_atomic_percent": {"Si": 30.16, "Sc": 7.54, "O": 43.61, "N": 18.69}, "method": "One small cell of this glass, which a learned potential quenched from the melt. r²SCAN in the DFT code relaxed the atoms without spin, in a cell whose volume the potential had set, and HSE06 was run on the result. A gap lies between a cell's highest filled and lowest empty levels at Γ, so tail and defect states count. The formation energy is from the elements' crystals and O₂ and N₂ molecules, with no correction. The quench is many orders of magnitude faster than any real melt's, and the glass has no hydrogen or pores, so a deposited film may be denser or lighter. This composition may crystallise, unmix or lose nitrogen when it is really melted.", "check_against_measurements": "None of these values has been checked against measurements.", "atoms_in_the_cell": {"N": 14, "O": 34, "Sc": 6, "Si": 23}, "shows_crystalline_order": false, "formation_energy_ev_per_atom": -2.424, "r2scan_gap_ev": 2.532, "hse06_gap_ev": 3.605, "relaxation": {"converged": true, "steps": 6, "energy_change_ev": -0.124, "largest_force_left_ev_per_angstrom": 0.057}, "structure_from_the_learned_potential": {"cubic_cell_side_angstrom": 9.951, "positions_angstrom": {"N": [[3.238, 5.304, 3.034], [8.617, 7.954, 6.741], [8.9, 1.346, 2.927], [4.927, 4.397, 7.864], [4.244, 7.067, 7.065], [7.538, 2.807, 7.67], [1.734, 7.274, 5.99], [8.028, 5.307, 2.098], [0.56, 0.18, 7.652], [8.048, 0.357, 6.613], [3.426, 0.043, 6.178], [9.517, 5.354, 6.064], [3.708, 2.572, 4.529], [2.668, 2.635, 7.186]], "O": [[7.145, 2.284, 4.806], [4.173, 7.449, 1.492], [1.485, 1.723, 3.546], [2.317, 5.326, 7.938], [5.249, 1.932, 6.811], [2.378, 8.057, 8.73], [0.641, 5.97, 3.699], [3.373, 0.046, 3.007], [5.747, 6.51, 3.248], [3.728, 2.328, 1.88], [1.925, 7.825, 2.696], [6.791, 5.968, 6.516], [9.157, 2.088, 0.238], [3.049, 3.388, 9.66], [8.22, 9.818, 0.775], [1.972, 4.571, 5.307], [5.386, 4.915, 1.273], [7.081, 7.865, 1.762], [5.364, 2.265, 9.48], [7.496, 4.049, 9.909], [9.782, 4.047, 8.707], [6.714, 2.847, 2.246], [4.229, 8.152, 4.565], [8.915, 7.278, 9.942], [4.647, 4.969, 5.308], [1.264, 5.811, 1.123], [0.859, 0.113, 1.236], [3.322, 0.6, 9.922], [9.55, 2.286, 5.535], [7.978, 6.971, 4.339], [6.253, 0.4, 3.141], [6.917, 8.648, 8.878], [5.975, 8.883, 6.41], [0.262, 9.767, 4.921]], "Sc": [[0.653, 3.692, 6.844], [5.173, 8.764, 2.887], [2.383, 8.795, 0.896], [2.369, 0.256, 8.065], [2.215, 8.787, 4.495], [9.426, 5.48, 0.416]], "Si": [[8.524, 3.071, 9.076], [3.107, 1.647, 3.204], [3.256, 3.961, 8.154], [7.797, 8.36, 0.308], [3.895, 2.112, 0.286], [5.2, 5.658, 6.683], [4.454, 8.544, 6.13], [0.939, 5.939, 5.293], [5.805, 2.902, 8.006], [9.382, 0.837, 1.288], [1.781, 6.185, 2.581], [7.303, 8.929, 7.292], [7.369, 6.615, 2.885], [6.877, 4.247, 1.479], [2.568, 6.957, 7.501], [4.583, 6.003, 2.182], [7.932, 1.95, 6.187], [8.25, 6.49, 5.923], [3.418, 4.327, 4.492], [3.761, 1.799, 6.116], [7.21, 1.678, 3.266], [9.554, 9.437, 6.537], [0.067, 1.326, 4.2]]}}, "structure_relaxed_by_dft": {"cubic_cell_side_angstrom": 9.951, "positions_angstrom": {"N": [[3.255, 5.323, 3.04], [8.627, 7.936, 6.752], [8.879, 1.32, 2.932], [4.932, 4.405, 7.888], [4.253, 7.092, 7.06], [7.52, 2.779, 7.686], [1.734, 7.288, 6.012], [8.045, 5.33, 2.07], [0.546, 0.128, 7.711], [8.061, 0.344, 6.647], [3.434, 0.052, 6.16], [9.529, 5.347, 6.057], [3.717, 2.582, 4.519], [2.685, 2.644, 7.179]], "O": [[7.123, 2.278, 4.822], [4.201, 7.443, 1.492], [1.479, 1.711, 3.578], [2.328, 5.337, 7.928], [5.263, 1.937, 6.799], [2.386, 8.059, 8.752], [0.665, 6.015, 3.713], [3.364, 0.049, 2.996], [5.773, 6.491, 3.26], [3.69, 2.355, 1.881], [1.941, 7.831, 2.652], [6.793, 5.967, 6.508], [9.18, 2.088, 0.244], [3.019, 3.418, 9.668], [8.193, 9.834, 0.731], [1.979, 4.573, 5.305], [5.397, 4.905, 1.278], [7.097, 7.88, 1.77], [5.316, 2.252, 9.467], [7.539, 4.052, 9.915], [9.781, 3.996, 8.649], [6.73, 2.853, 2.248], [4.207, 8.137, 4.564], [8.925, 7.284, 9.926], [4.642, 4.979, 5.331], [1.246, 5.776, 1.134], [0.828, 0.088, 1.234], [3.273, 0.628, 9.928], [9.526, 2.254, 5.547], [8.019, 6.974, 4.331], [6.232, 0.414, 3.155], [6.91, 8.62, 8.869], [5.998, 8.886, 6.36], [0.266, 9.751, 4.935]], "Sc": [[0.656, 3.678, 6.803], [5.169, 8.767, 2.904], [2.37, 8.837, 0.877], [2.344, 0.297, 8.034], [2.202, 8.767, 4.484], [9.418, 5.49, 0.398]], "Si": [[8.531, 3.051, 9.073], [3.105, 1.649, 3.208], [3.257, 3.974, 8.159], [7.794, 8.357, 0.298], [3.843, 2.13, 0.285], [5.203, 5.67, 6.707], [4.471, 8.565, 6.117], [0.958, 5.944, 5.298], [5.799, 2.899, 8.014], [9.358, 0.83, 1.284], [1.789, 6.188, 2.571], [7.3, 8.907, 7.289], [7.386, 6.621, 2.885], [6.896, 4.258, 1.473], [2.586, 6.975, 7.525], [4.606, 6.009, 2.184], [7.905, 1.918, 6.201], [8.255, 6.489, 5.924], [3.431, 4.338, 4.493], [3.775, 1.799, 6.109], [7.196, 1.689, 3.284], [9.569, 9.418, 6.551], [0.053, 1.3, 4.208]]}}, "run_times": ["a learned potential's quench at 7 K/ps in LAMMPS, 4 melts to a run, 4 runs (398 to 403 atoms): 3,990 to 4,404 s each on 4 vCPUs (AMD EPYC).", "a learned potential's quench of 6 small cells in LAMMPS (77 atoms): 195 s on 4 vCPUs (AMD EPYC).", "r²SCAN relaxation, 6 runs (77 to 82 atoms): 31 to 60 s each on 16 vCPUs (Intel Xeon).", "r²SCAN single point, 6 runs (77 to 82 atoms): 9 to 15 s each on 16 vCPUs (Intel Xeon).", "HSE06 single point, 6 runs (77 to 82 atoms): 20 to 35 s each on 16 vCPUs (Intel Xeon)."]}